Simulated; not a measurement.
{"series": "The Σ3 (22-1)/(001)[1-10] asymmetric tilt boundary in diamond crystals", "what_changes": "the crystal", "about": "These values are gathered from the members' own records, and the series may have further members that aren't given here. A pair of members is compared in the methods that have both. The methods disagree on it if two put it in opposite orders, each by more than any stated margin, and it's otherwise too close to tell if one is within that margin. Signs are counted likewise. A percentage is null where the mean size is within the margin. Agreement between methods doesn't show that they're right.", "quantities": [{"quantity": "the boundary's energy, in J/m²", "methods_and_checks": ["DFT at 0 K in the DFT code, on the lowest form that a search with potentials found, but for any that was set aside. r²SCAN relaxed it, and HSE06 and PBEsol are single points, scaled to their own bulk volumes. The parted faces keep the boundary's repeat, with no larger reconstruction, and may keep part of the boundary. A larger repeat or a further search may find a weaker cut. Our energies of semiconductors' boundaries have no lab check, as we found no usable measurement in Si or Ge."], "members": [{"member": "C", "note": "Few or none of the search's random starts led straight to this form, so a lower one may well exist.", "r²SCAN": 3.608, "HSE06": 3.766, "PBEsol": 3.466}, {"member": "Ge", "r²SCAN": 0.549, "HSE06": 0.556, "PBEsol": 0.442}, {"member": "Si", "r²SCAN": 0.642, "HSE06": 0.637, "PBEsol": 0.514}], "agreement": {"margin": 0.02, "all methods": {"on_each_member's_sign": {"agree": 3, "disagree": 0}, "on_each_pair's_order": {"agree": 3, "disagree": 0}}, "HSE06 against r²SCAN": {"on_each_member's_sign": {"agree": 3, "disagree": 0}, "on_each_pair's_order": {"agree": 3, "disagree": 0}, "mean_difference": 0.0533, "mean_absolute_difference_as_percent_of_the_mean_size": 3.5, "mean_absolute_difference_in_changes_between_members_as_percent_of_their_mean_size": 5.3}, "PBEsol against r²SCAN": {"on_each_member's_sign": {"agree": 3, "disagree": 0}, "on_each_pair's_order": {"agree": 3, "disagree": 0}, "mean_difference": -0.126, "mean_absolute_difference_as_percent_of_the_mean_size": 7.9, "mean_absolute_difference_in_changes_between_members_as_percent_of_their_mean_size": 1.1}}}, {"quantity": "the work of separation, in J/m²", "methods_and_checks": ["DFT at 0 K in the DFT code, on the lowest form that a search with potentials found, but for any that was set aside. r²SCAN relaxed it, and HSE06 and PBEsol are single points, scaled to their own bulk volumes. The parted faces keep the boundary's repeat, with no larger reconstruction, and may keep part of the boundary. A larger repeat or a further search may find a weaker cut. Our energies of semiconductors' boundaries have no lab check, as we found no usable measurement in Si or Ge."], "members": [{"member": "C", "note": "Few or none of the search's random starts led straight to this form, so a lower one may well exist.", "r²SCAN": 6.54, "HSE06": 7.49, "PBEsol": 7.65}, {"member": "Ge", "r²SCAN": 1.8, "HSE06": 1.76, "PBEsol": 1.64}, {"member": "Si", "r²SCAN": 2.59, "HSE06": 2.61, "PBEsol": 2.47}], "agreement": {"margin": 0.04, "all methods": {"on_each_member's_sign": {"agree": 3, "disagree": 0}, "on_each_pair's_order": {"agree": 3, "disagree": 0}}, "HSE06 against r²SCAN": {"on_each_member's_sign": {"agree": 3, "disagree": 0}, "on_each_pair's_order": {"agree": 3, "disagree": 0}, "mean_difference": 0.31, "mean_absolute_difference_as_percent_of_the_mean_size": 9.2, "mean_absolute_difference_in_changes_between_members_as_percent_of_their_mean_size": 20.9}, "PBEsol against r²SCAN": {"on_each_member's_sign": {"agree": 3, "disagree": 0}, "on_each_pair's_order": {"agree": 3, "disagree": 0}, "mean_difference": 0.277, "mean_absolute_difference_as_percent_of_the_mean_size": 12.7, "mean_absolute_difference_in_changes_between_members_as_percent_of_their_mean_size": 26.8}}}, {"quantity": "the excess volume, in Å³/Å²", "methods_and_checks": ["DFT at 0 K in the DFT code, on the lowest form that a search with potentials found, but for any that was set aside. r²SCAN relaxed it, and HSE06 and PBEsol are single points, scaled to their own bulk volumes. The parted faces keep the boundary's repeat, with no larger reconstruction, and may keep part of the boundary. A larger repeat or a further search may find a weaker cut. Our energies of semiconductors' boundaries have no lab check, as we found no usable measurement in Si or Ge."], "members": [{"member": "C", "note": "Few or none of the search's random starts led straight to this form, so a lower one may well exist.", "r²SCAN": 0.16}, {"member": "Ge", "r²SCAN": 0.13}, {"member": "Si", "r²SCAN": 0.1}]}]}